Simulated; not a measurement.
{"title": "Electromigration barriers: the Hf vacancy in Al3Hf", "crystal": {"formula": "Al3Hf", "structure": "D022", "space group": "I4/mmm (139)", "r²SCAN conventional cell's edges in Å, and its angles": [3.922, 3.922, 8.856, 90.0, 90.0, 90.0]}, "method": "Plane-wave PAW DFT in our DFT code, in a periodic cell of 108 sites, at the perfect crystal's lattice at 0 K, with no spin–orbit coupling or zero-point energy. The learned potential PET-MAD proposed the starting structures, and gives none of the values. Structures and vibrations are r²SCAN's, without spin, with 0.25 eV of Gaussian smearing and k-points about 0.24 Å⁻¹ apart. Energies are single points on an interpolated mesh that is three times as fine, extrapolated from 0.15 eV of smearing to none, each with a search for lower electronic and magnetic states at 0.38 Å⁻¹. PBEsol and RPBE take those structures, scaled to their own volumes of the crystal. The smooth cutoff's middle is 360 eV in r²SCAN and 360 eV in the others. Each energy is corrected to zero pressure, by r²SCAN's stress and bulk modulus.", "lab_check": "This method missed its lab check. The main method differed from the measured values of 12 energies of vacancies' formation and migration by 12% on average; 5 elements' activation energies of self-diffusion by 3% on average; 5 elements' diffusion coefficients at high temperatures by a factor of 6.9 on average (all too low); 7 tracers' activation energies in compounds by 27% on average (5 too high); and 4 tracers' diffusion coefficients in compounds by a factor of 110 on average (all too low). Those are in Al, Co, Cu, Mo, MoSi2, Ni2Si, Ni3Al, NiAl, TiAl and W, and we found no firm value for Ru, Rh or Ir. Only the compounds' tracers were outside our limits. Compounds were taken as exactly stoichiometric, though a slight excess of one element can move their energies by more than these misses.", "our_tests": "In r²SCAN, in five or six crystals of high symmetry, cells of over twice the size moved 24 single defects' formation energies by 2% on average (0.13 eV at most), and 10 vacancies' barriers by 2% (0.08 eV). One of those cells' 9 searches for an interstitial missed its lowest form, by 0.2 eV. Denser k-points moved such energies by under 1% on average, and prefactors by up to threefold. A second search, on another potential, repeated 20 of 20 defects' barriers, and VASP's single points differed on 13 by under 1% on average (0.04 eV at most). A search can still miss a lower form or route. ", "about": "As this defect travels it carries 1 Hf atom the other way. A migration barrier is the highest saddle of the lowest route found on which the defect advances without end, over the lowest form that has the same atoms, which needn't lie on that route. How much it carries depends on its number too, so the activation energy adds its formation energy, with atoms taken from or given to the bulk. That is an effective energy at 300 °C, with the chemical potentials that the bulk's single defects set at the exact composition. Rates are from classical harmonic transition-state theory, with the forms in equilibrium with each other, and are poor for barriers under about 0.15 eV. All methods use r²SCAN's vibrations of all the free atoms, in which any mode under 1.0 THz counts as that, but for a saddle's unstable one. Diffusion is that of a walk on the listed hops. A hop with no prefactor of its own takes that of r²SCAN's limiting one, and a form with no vibrations of its own takes the entropy of r²SCAN's lowest. The walk's count of parallel paths can be threefold off. The temperatures stand for a working chip, an accelerated test and the hottest step in making its wiring, at zero pressure. The current's force isn't calculated here. Lengths are in Å, volumes in Å³, charges in e and moments in μB. Bader charges are rough, and are left out where the program found their basins unstable.", "search": {"about": "The potential tried hops of near atoms of either element into an empty site, and of two in a chain where one alone fell back. The defect had to stay within about 5 Å across, with at most three further misplaced atoms or empty sites. It sought no saddle over 7 eV. r²SCAN screened the likely hops by single points, and refined the lowest routes by climbing-image elastic bands.", "on the potential": {"forms": 12, "elastic bands": 48}, "in r²SCAN": {"single points": 6, "relaxations": 3, "elastic bands": 2}}, "effective formation energy of its lowest form, eV": {"r²SCAN": 2.19, "PBEsol": 1.96, "RPBE": 1.82, "spread": "0.37 eV, or 19% of their mean size"}, "supercell": [[-11.7659, 0.0, 0.0], [0.0, 11.7659, 0.0], [5.883, -5.883, -13.2842]], "perfect crystal, in r²SCAN": {"Al": {"mean Bader charge": -0.24, "mean Bader volume": 17.03}, "Hf": {"mean Bader charge": 0.74, "mean Bader volume": 17.1}}, "forms, with energies over each method's lowest": [{"form": 1, "energy, eV": {"r²SCAN": 0.0, "PBEsol": 0.0, "RPBE": 0.0}, "in r²SCAN": {"parts": [{"part": "Hf vacancy", "neighbours": {"Al": "4 at 2.55, 8 at 3.00"}, "neighbours in the perfect cell": {"Al": "4 at 2.77, 8 at 2.96"}, "neighbours' mean Bader charges": {"Al": -0.23}}], "structure": {"elements, in order": "Al81Hf26", "positions": [[-3.9221, 7.8439, -4.4805], [-1.9086, 7.8436, -6.6333], [-3.9218, -1.9075, -6.633], [0.0044, 7.8435, -4.445], [1.9611, 7.8441, -6.6387], [0.0041, -1.9523, -6.6451], [-7.8484, 7.8443, -4.4455], [-5.9357, 7.8423, -6.634], [-7.848, -1.9522, -6.6448], [-5.8839, 9.8071, -0.0009], [-3.9219, 9.8029, -2.2212], [-5.8796, 0.0039, -2.2141], [-3.9214, 0.0062, -4.4456], [-1.9517, 0.0043, -6.6453], [-3.9219, 1.9612, -6.6386], [-1.9601, 9.8059, -0.0004], [0.0034, 9.801, -2.2135], [-1.964, 0.0037, -2.2139], [-0.0009, -0.0017, -4.4273], [1.9613, 0.0005, -6.6497], [0.0021, 1.9607, -6.6497], [-9.8049, 9.7987, 0.0175], [-7.8473, 9.8013, -2.2141], [-9.8053, 0.002, -2.2067], [-7.8436, -0.0017, -4.4277], [-5.8926, 0.0051, -6.6452], [-7.8461, 1.9612, -6.6497], [-2.1197, 6.0424, -8.8577], [0.004, 5.8743, -11.0668], [-1.9092, -3.9214, -11.0791], [-5.8781, 1.9606, 0.0182], [-3.9219, 1.9608, -2.2142], [-5.8796, 3.918, -2.2144], [-3.9223, 3.9158, -4.4451], [-1.9512, 3.9173, -6.6457], [-3.9215, 5.8291, -6.6341], [1.9598, 5.8881, -8.8553], [3.917, 5.8737, -11.0672], [1.9613, -3.9216, -11.0735], [-1.9653, 1.9612, 0.0169], [0.0032, 1.9612, -2.2066], [-1.9642, 3.9183, -2.2141], [-0.0009, 3.9241, -4.4278], [1.9608, 3.921, -6.6493], [0.0034, 5.8745, -6.6459], [-5.7237, 6.0411, -8.858], [-3.9218, 5.8301, -11.0786], [-5.936, -3.9221, -11.0783], [-9.8056, 1.9612, 0.052], [-7.847, 1.9609, -2.207], [-9.805, 3.92, -2.2071], [-7.8426, 3.9236, -4.4277], [-5.8924, 3.918, -6.6459], [-7.8481, 5.874, -6.6456], [-2.1221, -2.1205, -8.8556], [0.0036, -1.9523, -11.0668], [-1.9518, 0.0041, -11.0669], [-5.8841, 5.8809, -0.0004], [-3.9223, 5.8851, -2.2215], [-5.8798, 7.8439, -2.2217], [1.9622, -1.9649, -8.8569], [3.919, -1.9524, -11.0666], [1.9614, 0.0003, -11.0627], [-1.9602, 5.8813, -0.0007], [0.0034, 5.8867, -2.2142], [-1.9643, 7.8437, -2.2212], [-5.7233, -2.1213, -8.8529], [-3.9232, -1.9069, -11.0789], [-5.8923, 0.0043, -11.0664], [-9.8043, 5.8887, 0.0179], [-7.847, 5.8866, -2.2145], [-9.8047, 7.8439, -2.2139], [-1.9638, 1.9598, -8.8559], [0.002, 1.9605, -11.0626], [-1.9512, 3.917, -11.0674], [1.9612, 1.9595, -8.8562], [3.92, 1.9608, -11.0627], [1.9609, 3.9207, -11.0627], [-5.8801, 1.9626, -8.8561], [-3.9219, 1.9611, -11.0738], [-5.8925, 3.9174, -11.0671], [-0.0023, -3.9205, -8.8561], [3.9238, -3.9225, -8.8561], [-5.8777, -1.9651, -4.4425], [-3.923, -0.001, -8.8561], [-1.966, -1.9656, -4.4422], [-0.031, -0.0322, -8.8561], [1.9606, -1.9559, -4.4215], [3.9537, -0.0313, -8.8561], [-7.8494, 0.0047, 0.0144], [-5.8895, 1.9604, -4.4221], [-3.9207, 3.9229, -8.8565], [-3.9217, -0.0053, -0.0062], [-1.9542, 1.9612, -4.4218], [-0.03, 3.9523, -8.8563], [0.0051, 0.0043, 0.0148], [1.9608, 1.9611, -4.4247], [3.9514, 3.9533, -8.8562], [-7.8489, 3.917, 0.0139], [-5.8778, 5.8877, -4.4433], [-3.9221, 3.9271, -0.0064], [-1.9664, 5.8874, -4.4427], [0.0052, 3.9178, 0.0145], [1.9612, 5.8779, -4.422], [-7.837, 7.844, -0.0066], [-3.9225, 7.8436, -0.0035], [-0.0062, 7.8435, -0.0062]]}}}, {"form": 2, "energy, eV": {"r²SCAN": 1.62, "PBEsol": 1.53, "RPBE": 1.5}, "in r²SCAN": {"parts": ["Hf vacancy", "Al on Hf's site", {"part": "Hf on Al's site", "site's multiplicity and symmetry": "2, 4/mmm"}], "the parts' distances from each other, from an antisite's lattice site": [3.92, 2.77, 2.77]}}], "hops, with energies likewise": [{"hop": 1, "from form": 2, "to form": 2, "moves": ["Al goes 2.1 Å along about ⟨110⟩, from Hf's site to Al's site", "Al goes 2.1 Å along about ⟨1-10⟩, from Al's site to Hf's site"], "saddle, eV": {"r²SCAN": 1.96, "PBEsol": 1.78, "RPBE": 1.71}}, {"hop": 2, "from form": 1, "to form": 2, "moves": ["Al goes 2.8 Å along about ⟨1-10⟩, from Al's site to Hf's site", "Hf goes 2.55 Å along about ⟨110⟩, from Hf's site to Al's site"], "saddle, eV": {"r²SCAN": 2.95, "PBEsol": 2.75, "RPBE": 2.65}, "r²SCAN Vineyard prefactor from form 1, THz": 68.0}], "directions": {"in the basal plane": {"the hops in one period of r²SCAN's route, each in some orientation and sense": [2, 1, 2], "limiting hop": {"r²SCAN": 2, "PBEsol": 2, "RPBE": 2}, "migration barrier, eV": {"r²SCAN": 2.95, "PBEsol": 2.75, "RPBE": 2.65, "spread": "0.30 eV, or 11% of their mean size"}, "activation energy, with its formation, eV": {"r²SCAN": 5.14, "PBEsol": 4.71, "RPBE": 4.47, "spread": "0.67 eV, or 14% of their mean size"}, "r²SCAN migration volume": 0.3, "rates": {"r²SCAN unstable mode, i THz": 2.1, "r²SCAN Vineyard prefactor from form 1, in the fixed cell, THz": 68.0, "prefactor with thermal expansion, as used, THz": 74.0, "log10 of the passages over one such saddle each way, per second, over the number of defects in the lowest form": {"100 °C": {"r²SCAN": -26.0, "PBEsol": -23.2, "RPBE": -21.9, "spread": 4.1}, "300 °C": {"r²SCAN": -12.1, "PBEsol": -10.3, "RPBE": -9.4, "spread": 2.7}, "400 °C": {"r²SCAN": -8.2, "PBEsol": -6.7, "RPBE": -6.0, "spread": 2.2}}}, "log10 of the defect's own diffusion coefficient at 300 °C, in cm²/s": {"r²SCAN": -26.9, "PBEsol": -25.1, "RPBE": -24.3}, "limiting saddle, in r²SCAN": {"moving atoms": [{"element": "Al", "off the straight line": 0.28, "neighbours": {"Al": "1 at 2.69, 1 at 2.79, 2 at 2.84, 1 at 2.92, 2 at 3.00, 2 at 3.07, 2 at 3.19", "Hf": "1 at 2.93"}, "Bader charge": 0.1, "Bader volume": 17.7}, {"element": "Hf", "off the straight line": 0.09, "neighbours": {"Al": "2 at 2.75, 2 at 2.78, 2 at 2.93, 1 at 2.96", "Hf": "1 at 3.14"}, "Bader charge": 0.59, "Bader volume": 20.8}], "structure": {"elements, in order": "Al81Hf26", "positions": [[-3.9256, 7.8413, -4.4296], [-1.9707, 7.8871, -6.4932], [-3.9304, -1.8969, -6.6423], [0.0039, 7.8362, -4.3761], [1.9718, 7.8295, -6.6426], [-0.0127, -1.9481, -6.6588], [-7.8417, 7.8442, -4.4447], [-5.9031, 7.8335, -6.6458], [-7.8408, -1.959, -6.6589], [-5.8715, 9.7908, -0.0237], [-3.9218, 9.7952, -2.2191], [-5.8751, -0.0039, -2.2235], [-3.9231, 0.0066, -4.4439], [-1.9478, 0.0131, -6.6571], [-3.915, 1.9721, -6.6531], [-1.9573, 9.7971, -0.0026], [0.0056, 9.7987, -2.2138], [-1.9581, 0.0011, -2.2171], [0.0029, -0.0018, -4.4452], [1.9648, -0.0077, -6.6574], [0.011, 1.9611, -6.6352], [-9.8055, 9.7949, -0.0058], [-7.8412, 9.7949, -2.2201], [-9.8055, -0.0049, -2.2162], [-7.8401, -0.0117, -4.4236], [-5.8819, 0.0094, -6.6573], [-7.838, 1.9496, -6.6516], [-3.7944, 7.5792, -8.8562], [0.072, 5.8076, -11.1935], [-1.9707, -3.8788, -11.2191], [-5.8791, 1.9533, -0.0522], [-3.9185, 1.9592, -2.2162], [-5.8773, 3.9157, -2.2143], [-3.9226, 3.9119, -4.4222], [-1.9365, 3.9305, -6.6655], [-3.9192, 5.8239, -6.6207], [1.8722, 5.9762, -8.856], [3.9184, 5.8707, -11.0539], [1.9718, -3.9365, -11.0697], [-1.9588, 1.9612, 0.0171], [0.0022, 1.9539, -2.2104], [-1.9582, 3.912, -2.2081], [0.0114, 3.9078, -4.4043], [1.9876, 3.884, -6.6311], [0.0719, 5.8076, -6.5187], [-5.8817, 5.881, -8.8558], [-3.9193, 5.8239, -11.0916], [-5.903, -3.9324, -11.0664], [-9.8085, 1.9583, 0.002], [-7.8425, 1.9543, -2.2169], [-9.8047, 3.9123, -2.2089], [-7.8402, 3.9141, -4.4249], [-5.8935, 3.9087, -6.6575], [-7.8477, 5.8707, -6.6583], [-1.9416, -2.0954, -8.856], [-0.0128, -1.9481, -11.0535], [-1.9479, 0.0133, -11.0552], [-5.88, 5.8813, 0.0174], [-3.9227, 5.8781, -2.2119], [-5.8808, 7.837, -2.2177], [1.8336, -2.0907, -8.8563], [3.9252, -1.9589, -11.0535], [1.965, -0.0077, -11.055], [-1.9571, 5.8713, -0.005], [0.0079, 5.8791, -2.2047], [-1.9595, 7.8374, -2.2112], [-5.7744, -2.043, -8.856], [-3.9304, -1.897, -11.0699], [-5.8819, 0.0094, -11.0551], [-9.806, 5.8896, 0.0162], [-7.8411, 5.8841, -2.211], [-9.8014, 7.8422, -2.2119], [-1.95, 1.9875, -8.856], [0.011, 1.9612, -11.0771], [-1.9366, 3.9306, -11.0467], [1.968, 1.94, -8.856], [3.928, 1.9496, -11.0608], [1.9876, 3.884, -11.0812], [-5.8671, 1.9749, -8.8562], [-3.915, 1.9722, -11.0593], [-5.8934, 3.9088, -11.0549], [-0.9339, -4.8415, -8.8562], [3.9268, -3.9248, -8.8562], [-5.8748, -1.965, -4.4455], [-3.8904, 0.0053, -8.8562], [-1.9665, -1.9612, -4.4409], [-0.0125, 0.0064, -8.8562], [1.955, -1.9703, -4.4496], [3.9258, -0.0491, -8.8562], [-7.8493, -0.0096, -0.0002], [-5.8855, 1.9576, -4.4308], [-3.857, 3.9988, -8.8562], [-3.9114, -0.0056, -0.0078], [-1.9567, 1.9619, -4.4225], [0.0215, 3.9356, -8.8562], [0.0053, -0.0005, 0.0142], [1.9735, 1.9466, -4.416], [3.892, 3.9321, -8.8562], [-7.8495, 3.9218, 0.0128], [-5.8777, 5.8825, -4.4424], [-3.928, 3.9128, 0.0214], [-1.9663, 5.8733, -4.4279], [0.0082, 3.9181, 0.0174], [1.9716, 5.8774, -4.4203], [-7.8397, 7.845, -0.0056], [-3.9094, 7.8297, -0.0121], [-0.0025, 7.8407, 0.0026]]}}}, "along c": "The search found no route that advances without end."}, "for reference, copper's vacancy, calculated alike": {"migration barrier, eV": {"r²SCAN": 0.81, "PBEsol": 0.82, "RPBE": 0.69}, "activation energy, with its formation, eV": {"r²SCAN": 1.96, "PBEsol": 2.07, "RPBE": 1.68}}, "run_times": ["r²SCAN relaxation of the crystal, and its stresses in each functional, in our DFT code (4 atoms): 100 s on 16 vCPUs (AMD EPYC).", "r²SCAN relaxation in our DFT code, 4 runs (107 to 108 atoms): 12 to 102 s each on 16 vCPUs (AMD EPYC).", "r²SCAN single point, with a search for lower electronic states, in our DFT code (108 atoms): 334 s on 16 vCPUs (AMD EPYC).", "PBEsol single point, with a search for lower electronic states, in our DFT code (108 atoms): 207 s on 16 vCPUs (AMD EPYC).", "RPBE single point, with a search for lower electronic states, in our DFT code (108 atoms): 196 s on 16 vCPUs (AMD EPYC).", "r²SCAN vibrations in our DFT code, 4 runs (107 to 108 atoms): 12 to 268 s each on one H200.", "search for forms and paths on a learned potential (107 atoms): 558 s on 16 vCPUs (Intel Xeon).", "r²SCAN single points on proposed structures in our DFT code (107 atoms): 180 s on 16 vCPUs (AMD EPYC).", "r²SCAN climbing-image elastic band in our DFT code, 2 runs (107 atoms): 19 to 26 s each on one H200.", "r²SCAN single point, with a search for lower electronic states, in our DFT code, 4 runs (107 atoms): 17 to 26 s each on one H200.", "PBEsol single point, with a search for lower electronic states, in our DFT code, 4 runs (107 atoms): 12 to 19 s each on one H200.", "RPBE single point, with a search for lower electronic states, in our DFT code, 4 runs (107 atoms): 12 to 19 s each on one H200."]}